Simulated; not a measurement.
{"what": "One Ar atom of 75 eV hits bare Si(100), with buckled dimers (p(2×2)), along the normal, as an ion from a plasma would", "aimed_at": "point 1 of an evenly scattered sequence", "series": "Other records change one of the energy, the projectile, the angle, the aim and the surface.", "method": "Born–Oppenheimer dynamics on r²SCAN forces from plane-wave PAW DFT in VASP, at a cutoff of 400 eV, with the PAW files Si_GW, H_GW and Ar_GW, the Γ point, Gaussian smearing of 0.08 eV and no dipole correction. Our script moved the atoms by velocity Verlet, with a varying time step. The slab was relaxed in r²SCAN, to forces of 0.04 eV/Å, and starts at rest, with no thermal or zero-point motion. The Ar arrives as a neutral atom with 75 eV far from the surface, and stands for an ion that has been neutralised on its way in. The atoms at the slab's back are on weak springs, with friction and a mass of at least 16 daltons, so that they take up the shock as a deep solid would. Atoms over 6.1 Å to the side of the first contact have a weaker friction, which takes up what would have spread sideways, unless the projectile has touched them or they're off their sites. Spin-polarised states are tried as atoms come loose. They're also tried every 70 steps while a bond is broken. If a trial's state is lower, and the atom or group that gains the moment is loose, that gets the difference back as motion, having been pulled back by too high a state. Otherwise the difference is lost. Whatever comes clear of the slab is taken out of the cell, and its energy is corrected for the rest of its way by calculating it and the slab apart. The run ends 60 fs after the last atom had 1 eV or was on its way out, or at a limit of time or steps. It goes on for up to 510 fs after the hardest collision while a halogen, or a projectile heavier than He, is driven in and most of the energy is potential, since it may then rebound. If a bond has changed, an atom other than H is over 2 Å from its place, or the slab has gained or lost an atom, it's then relaxed with its back held, which is a sudden quench.", "surface": "The slab was cut from the bulk crystal, with 7 atomic layers and an H-capped back. The lowest 2 layers and their H are held. The p(2×2) buckling stands in for the real face's closely related c(4×2). For this impact it was repeated sideways, to 2 times the area and thickened by 2.7 Å of its crystal. The cell is Si₁₄₄H₃₂, over 236 Å², and 11.9 Å thick. Here only 64 atoms count as its back, and the rest are free.", "known_errors": "This is one trajectory, and no yield or mean. The first collision changes smoothly with the aim and the energy, but what leaves and what damage stays can change wholly with a shift of a few tenths of an Å, as a real surface's vibrations would bring. The surface is undamaged, where one under a plasma is soon disordered. The electrons stay in their ground state, so an ion's neutralisation energy and any heating of the electrons are left out. Along the part of its path that lies no more than 1 Å outside the slab, Lindhard and Scharff's formula puts the projectile's loss to them at 3.4 eV (5% of its energy), which is only a rough guide for so slow an atom. The usual cells' sizes and frictions were tested with the learned potential NEP89 and a ZBL repulsion, on 780 impacts of Ar at 25 to 75 eV on 13 surfaces, against cells of about 800 to 1,500 atoms, which for the amorphous ones were wider but no deeper. The projectile's fate was the same in 97%, and the energy that it kept differed by a mean 0.4% of the impact's. Where either cell lost an atom off its top, both lost as many in about 70%. The counts of broken bonds differed by 28% of their mean. This sort of impact hasn't been checked against measurements.", "depths": "Depths count down from the host's top, which is the highest atom of its own elements in the slab at rest, outside any loose molecule, and are negative above that. Bonds are judged by distance.", "first_atoms_near_the_line_of_flight_in_r²SCAN": [{"atom": "Si", "depth_Å": 0.0, "off_the_line_by_Å": 1.79, "bonded_to": "3 Si", "its_shortest_bond_Å": 2.32}, {"atom": "Si", "depth_Å": 1.43, "off_the_line_by_Å": 0.84, "bonded_to": "4 Si", "its_shortest_bond_Å": 2.33}, {"atom": "Si", "depth_Å": 2.67, "off_the_line_by_Å": 1.49, "bonded_to": "4 Si", "its_shortest_bond_Å": 2.38}, {"atom": "Si", "depth_Å": 4.08, "off_the_line_by_Å": 1.92, "bonded_to": "4 Si", "its_shortest_bond_Å": 2.37}], "outcome_in_r²SCAN": "The Ar is reflected, and keeps 2.28 eV (3.0% of its energy). Nothing else leaves within 579 fs. Once relaxed, atoms of the slab that have moved by over 1 Å: 23 Si (the deepest began 8.2 Å beneath the host's top), of which 8 took a like atom's place. The furthest move is 6.99 Å. Bonds between its remaining atoms that are broken: 29 Si–Si. New ones: 43 Si–Si (2.32 to 2.77 Å).", "the_trajectory_in_r²SCAN": {"fs": 579, "steps": 244, "the_projectile's_greatest_depth_Å": 5.0, "its_closest_approaches_Å": {"Si": 1.4}, "falls_to_a_lower_electronic_state": ["0.11 eV at 75 fs"], "what_came_clear": [{"what": "Ar", "through": "the top", "clear_after_fs": 519, "kinetic_energy_far_away_eV": 2.28, "degrees_from_the_normal": 10, "turned_by_degrees": 170, "cost_of_the_rest_of_its_way_when_taken_out_eV": 0.02}], "greatest_kinetic_energy_of_one_of_the_slab's_atoms_eV": {"Si": {"in_the_trajectory": 20.29, "from_a_head-on_collision_of_two_free_atoms": 72.72}}, "where_the_energy_is_at_the_end_eV": {"the_motion_of_all_that_left": 2.28, "the_motion_of_all_that_stayed": 12.57, "potential_energy": 26.33, "taken_up_by_friction": 33.57, "lost_in_changes_of_electronic_state": 0.11, "lost_by_the_total's_error": 0.14}, "some_steps": {"columns": ["fs", "the projectile's depth, Å", "its kinetic energy, eV", "its nearest atom, Å", "the slab's kinetic energy, eV", "the potential energy, eV"], "rows": [[0.7, -3.32, 74.99, "Si 3.77", 0.0, 0.01], [4.1, -2.67, 74.89, "Si 3.21", 0.0, 0.12], [7.5, -2.02, 74.42, "Si 2.70", 0.0, 0.6], [11.0, -1.37, 72.98, "Si 2.27", 0.03, 2.03], [14.4, -0.72, 69.67, "Si 1.98", 0.19, 5.19], [18.0, -0.08, 63.74, "Si 1.77", 0.86, 10.43], [21.9, 0.56, 47.98, "Si 1.41", 6.25, 20.91], [22.8, 0.68, 44.15, "Si 1.40", 9.65, 21.35], [67.4, 2.77, 4.11, "Si 2.13", 39.22, 31.64], [218.9, 4.96, 0.73, "Si 2.84", 17.7, 45.16], [389.9, 1.43, 2.12, "Si 3.07", 12.97, 35.82], [503.9, -2.27, 2.3, "Si 4.04", 13.16, 29.48], [545.9, null, null, null, 13.19, 27.39]]}}, "the_hardest_collision": {"about": "The step with the greatest force on the projectile, before anything had left. Its potential energy counts from the slab at rest and the projectile far away, and is a single point in each method on r²SCAN's structures. ", "fs": 22.8, "depth_Å": 0.68, "nearest_atom": "Si", "distance_Å": 1.4, "r²SCAN_force_eV_per_Å": 63.5, "the_projectile's_kinetic_energy_eV": 44.15, "potential_energy_eV": {"r²SCAN": 21.35, "r²SCAN+rVV10": 21.18, "PBEsol": 20.32, "RPBE": 21.83}, "the_methods'_spread": "1.51 eV, which is 2% of the impact's energy"}, "afterwards": {"about": "The slab was relaxed in r²SCAN to forces of 0.04 eV/Å, which can leave a few tenths of an eV of strain. The lasting energy is that of this slab, and of each atom or group that was taken out, relaxed and at rest, over the untouched slab's and the free projectile's. The other methods' are single points on r²SCAN's structures. One k-point couples the damage to its periodic images, so each method's value includes +1.95 eV, by which a shifted 2×2 mesh changes r²SCAN's on the same structures.", "lasting_energy_eV (negative is downhill)": {"r²SCAN": 12.78, "r²SCAN+rVV10": 12.64, "PBEsol": 9.69, "RPBE": 11.1}, "methods_on_its_sign": "they agree", "starting_places_with_no_like_atom_within_1_Å": "15 Si", "the_furthest_moves_of_over_1_Å": ["Si from -1.32 2.18 -2.98 to -5.41 6.27 -6.91", "Si from 1.39 -0.53 -2.67 to 5.69 -1.82 -4.16", "Si from 2.73 -1.87 -6.91 to 2.24 0.35 -4.44", "Si from -0.12 0.83 -1.43 to 2.68 1.63 -2.53", "Si from 5.45 -1.87 -4.31 to 4.66 0.70 -3.53", "Si from 2.73 0.85 -4.08 to 1.18 -0.10 -2.07", "Si from 4.11 -3.25 -8.24 to 2.64 -1.92 -6.88", "Si from 1.37 -3.23 -5.55 to 2.35 -3.01 -3.37", "Si from 5.49 -4.63 -6.90 to 4.06 -3.26 -8.25", "Si from 4.11 -3.25 -2.98 to 3.47 -1.10 -2.42"]}, "starting_structure": {"about": "36 atoms at and beneath the first contact, relaxed in r²SCAN. All places are in Cartesian Å, with x and y from the aim, and z from the host's top. The line of flight crosses x = y = 0 at z = 1.99.", "cell": [[10.872, 10.872, 0.0], [-10.872, 10.872, 0.0], [0.0, 0.0, 25.9]], "r²SCAN_gap_on_these_k-points_eV": 0.43, "atoms": ["Si -1.78 -0.08 0.00", "Si 3.65 5.36 0.00", "Si -0.88 4.45 -0.01", "Si 4.55 -0.98 -0.01", "Si -6.32 -0.98 -0.01", "Si -0.88 -6.42 -0.01", "Si -4.76 -2.54 -0.70", "Si 0.69 2.89 -0.71", "Si 2.09 -3.95 -0.71", "Si -3.34 1.48 -0.71", "Si -0.12 0.83 -1.43", "Si -2.70 -1.73 -1.43", "Si 2.74 3.70 -1.44", "Si 2.91 -1.90 -1.45", "Si -2.53 3.54 -1.45", "Si 0.04 -4.76 -1.45", "Si -5.40 0.67 -1.45", "Si 5.47 0.67 -1.45", "Si 0.04 6.11 -1.45", "Si -1.33 -3.25 -2.67", "Si 1.39 -0.53 -2.67", "Si 4.11 2.19 -2.68", "Si -1.32 2.18 -2.98", "Si -4.04 -0.53 -2.98", "Si 1.39 4.90 -2.98", "Si 4.11 -3.25 -2.98", "Si 0.05 -1.92 -4.08", "Si 2.73 0.85 -4.08", "Si -2.71 -4.59 -4.08", "Si -2.66 0.81 -4.31", "Si 0.01 3.57 -4.31", "Si -1.27 -0.59 -5.55", "Si 1.41 2.17 -5.55", "Si 1.37 -3.23 -5.55", "Si 4.05 -0.48 -5.55", "Si 0.05 0.81 -6.90"]}, "run_times": ["r²SCAN relaxation in VASP (176 atoms): 1,310 s on 32 vCPUs (Intel Xeon).", "single points of a free atom or molecule in VASP, in several spin states (r²SCAN) (1 atoms): 32 s on 16 vCPUs (AMD EPYC).", "a leg of a r²SCAN trajectory in VASP, 10 runs (177 atoms): 7,216 to 8,001 s each on 32 vCPUs (AMD EPYC, Intel Xeon).", "single points in VASP (r²SCAN, r²SCAN+rVV10, PBEsol, RPBE), 3 runs (176 to 177 atoms): 286 to 873 s each on 32 vCPUs (AMD EPYC, Intel Xeon).", "single points of a free atom or molecule in VASP, in several spin states (r²SCAN, r²SCAN+rVV10, PBEsol, RPBE) (1 atoms): 54 s on 16 vCPUs (AMD EPYC).", "r²SCAN relaxation in VASP, after an impact (176 atoms): 9,764 s on 32 vCPUs (AMD EPYC).", "single point in VASP (r²SCAN), 2 runs (176 atoms): 540 to 1,214 s each on 32 vCPUs (Intel Xeon).", "r²SCAN single point in VASP, with Bader's charges by critic2 (176 atoms): 283 s on 32 vCPUs (AMD EPYC)."]}